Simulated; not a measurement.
{"reaction": "TiBr4 + TiCl4 → TiBr3Cl + TiBrCl3", "what": "Exchange of ligands in the gas: Br on Ti changes places with Cl on the Ti of TiCl4.", "about": "One reaction of two uncharged molecules in the gas. The first is a precursor for atomic layer or chemical vapour deposition, a fragment of one or the product of its earlier exchanges, and the other a co-reactant, etchant, by-product or radical that it may meet. Such reactions run where doses overlap, and are only analogues of those on a surface. The reaction was listed by rule, so the same pair may react faster in another way, and its molecules may never have been made. Each is taken as a monomer, though some, such as BH3 and many of Al's, dimerise. Formulas show which atoms are joined, and no multiple bonds.", "method": {"program": "PySCF 2.15.1, in Gaussian basis sets with density fitting. Elements beyond Kr have scalar-relativistic core potentials, and lighter ones no relativity.", "search": "The learned potential OrbMol-v2 searched each molecule's shapes, conformers and spins. It sought the path from random guesses with the bonds half made, and by drawing the free molecules together, and followed each saddle down on both sides. Isomers of one complex are taken to interconvert freely.", "structures": "The lowest few forms of each molecule and the lowest path's saddles were relaxed in ωB97X-D3(BJ), in def2-TZVP with def2-SVP on C and H. So were that path's intermediates, and the reactants' complex and the deepest one where the potential binds them by over 34 kJ/mol, in one whole spin. That functional also gave the harmonic vibrations (by finite differences), the dipoles, the Mayer bond orders and the Hirshfeld charges, whose free atoms are spherical, spin-restricted Hartree–Fock ones.", "energies": "Single points on those structures in def2-TZVPD, with no counterpoise correction. ωB97M-V is the main method, and each molecule has the spin that is lowest in it. Open shells are unrestricted, and so is a singlet saddle, pair's complex or molecule with a partly filled d shell, where ωB97X-D3(BJ) finds that lower. Those states were tested for stability only in that functional, from which the others start. The d⁰ molecules of Cr, Ru and Os were tested too, unless a doubt says otherwise, but are taken as open shells only where all four functionals prefer that by 8 kJ/mol or more, since exact exchange favours it. Other singlet molecules are restricted and untested. r²SCAN has no exact exchange, and usually puts barriers too low. Spin–orbit coupling is left out, but for the levels of free O, OH and halogen atoms, which are from separate first-order PBE0 runs in our DFT code.", "CCSD(T)": "On restricted Hartree–Fock orbitals with a frozen core, in def2-TZVPP, plus MP2's change on going to def2-QZVPP. It isn't extrapolated to a complete basis. Transition metals' outer s and p shells, and the d shells of Ga to Br and In to I, are correlated in these valence bases with no counterpoise correction, which overbinds their saddles and complexes (by up to 26 kJ/mol, or 39%, in a few tests in MP2).", "thermal_terms": "Ideal gases at 1 bar, of rigid rotors with unscaled harmonic vibrations, each in one conformer. The entropy of modes under about 100 cm⁻¹ is damped by Grimme's formula. All the methods share these terms.", "rates": "Transition-state theory from the free reactants over each saddle, with Eckart's tunnelling. That is in series with their meeting, as hard spheres 5 Å across, and with the products' parting, by detailed balance with such a meeting (or for a single product, with its falling apart at kT/h). They're forward rates, in the limit of high pressure, with any complex in a steady state. An error of 10 kJ/mol changes one eightfold at 300 °C. The shared entropies' error can be tenfold too, and isn't in the spread."}, "known_errors": ["Against measurements on small molecules, ωB97M-V missed three of our five marks. Its reaction enthalpies are off by 7 kJ/mol on average (8%) in 27 cases with no transition metal, which passed, and by 20 (24%) in 14 with one, which missed. Its 16 rates of abstraction are off threefold on average, which passed. Its 12 other rates are off twentyfold, and their changes between like cases by 106%, which missed. The worst are its only two of transition metals: Ti(NMe2)4 with NH3 is ten million times too slow, for no known reason, and Fe(CO)4 with H2, which changes spin, 20,000 times too fast. Its 20 activation energies are off by 7 kJ/mol (42%), which missed. In that order CCSD(T), which lacks that Ti case, is off by 6%, 16%, elevenfold, eightfold and 21%. Four more cases have no calculated rate. Nearly all the rates are of silanes and germanes, and none is of Mo, W, Ru, Rh or Ir, nor of an exchange between centres, a silylation, an addition to an oxo or a transfer of O.", "In 47 random cases with a rate, most of them small, a separate search from other random starts gave one over ten times higher in 1 (2%), by 300,000 times, and over ten times lower in 2.", "DFT refines only the potential's lowest saddle for a stage, unless that fails. "], "molecules": {"TiBr4": {"spin": "singlet", "reacting_bonds": ["Ti–Br 2.30 Å, order 1.24"], "dipole_D": 0.0, "symmetry_number": 12}, "TiCl4": {"spin": "singlet", "reacting_bonds": ["Ti–Cl 2.16 Å, order 1.20"], "dipole_D": 0.0, "symmetry_number": 12}, "TiBr3Cl": {"spin": "singlet", "reacting_bonds": ["Ti–Cl 2.15 Å, order 1.23"], "dipole_D": 0.17, "symmetry_number": 3}, "TiBrCl3": {"spin": "singlet", "reacting_bonds": ["Ti–Br 2.30 Å, order 1.21"], "dipole_D": 0.17, "symmetry_number": 3}}, "reaction_enthalpy_at_298_K_kJ_mol": {"ωB97M-V": 0.1, "PW6B95-D3(BJ)": 0.4, "PBE0-D3(BJ)": 0.2, "r²SCAN-D4": -0.1, "CCSD(T)": 0.5, "range": "0.6 kJ/mol, of values near zero", "signs": "too near zero to tell"}, "of_which_zero_point_kJ_mol": 0.1, "reaction_entropy_at_298_K_J_mol_K": 24.8, "ωB97M-V_reaction_free_energy_at_1_bar_kJ_mol": {"100 °C": -9.2, "200 °C": -11.8, "300 °C": -14.4, "400 °C": -17.0}, "paths": [{"whole_spin": "singlet", "tries": 192, "path": "The lowest found. A lower one may exist.", "stages": [{"saddle_between": "the reactants' complex and an intermediate with both the old and the new bonds, by descents in DFT", "imaginary_mode_cm-1": "54i", "enthalpy_over_the_free_reactants_at_298_K_kJ_mol": {"ωB97M-V": 14.4, "PW6B95-D3(BJ)": 3.0, "PBE0-D3(BJ)": 10.3, "r²SCAN-D4": 18.5, "range": "15.5 kJ/mol, 134% of their mean size", "signs": "agree"}, "of_which_zero_point_kJ_mol": 1.4, "entropy_at_298_K_J_mol_K": -159.9, "parting": ["Ti–Br 2.36 Å, order 1.01", "Ti–Cl 2.22 Å, order 0.98"], "forming": ["Ti–Cl 2.99 Å, order 0.19", "Ti–Br 3.05 Å, order 0.22"], "charge_on_the_first_reactants_atoms_e": 0.03, "structure_Å": "Ti 0.00 0.00 0.00; Br -0.83 0.97 1.99; Br -1.11 0.47 -1.96; Br -0.60 -2.18 0.37; Br 2.29 -0.15 -0.17; Ti 0.93 3.45 1.81; Cl 0.64 2.90 -0.32; Cl -0.76 4.25 2.90; Cl 2.14 5.21 1.55; Cl 2.25 2.19 2.97"}, {"saddle_between": "an intermediate with both the old and the new bonds and the products' complex, by descents in DFT", "imaginary_mode_cm-1": "51i", "enthalpy_over_the_free_reactants_at_298_K_kJ_mol": {"ωB97M-V": 14.0, "PW6B95-D3(BJ)": 2.8, "PBE0-D3(BJ)": 10.1, "r²SCAN-D4": 18.3, "range": "15.5 kJ/mol, 137% of their mean size", "signs": "agree"}, "of_which_zero_point_kJ_mol": 1.4, "entropy_at_298_K_J_mol_K": -160.1, "parting": ["Ti–Br 3.08 Å, order 0.20", "Ti–Cl 2.99 Å, order 0.19"], "forming": ["Ti–Cl 2.21 Å, order 1.01", "Ti–Br 2.36 Å, order 1.01"], "charge_on_the_first_reactants_atoms_e": 0.03, "structure_Å": "Ti 0.00 0.00 0.00; Br -1.84 -1.05 0.92; Br 1.00 -1.15 -1.73; Br 1.40 -2.19 1.65; Br -1.00 1.74 -1.12; Ti 3.38 -0.93 1.96; Cl 1.33 1.15 1.34; Cl 4.24 -0.09 0.17; Cl 4.75 -2.52 2.44; Cl 3.49 0.31 3.73"}], "lowest_complexes_found": [{"what": "an intermediate with both the old and the new bonds", "enthalpy_over_the_free_reactants_at_298_K_kJ_mol": {"ωB97M-V": 27.8, "PW6B95-D3(BJ)": 14.8, "PBE0-D3(BJ)": 19.0, "r²SCAN-D4": 30.0, "range": "15.2 kJ/mol, 66% of their mean size", "signs": "agree"}, "entropy_at_298_K_J_mol_K": -146.9, "parting": ["Ti–Br 2.55 Å, order 0.66", "Ti–Cl 2.43 Å, order 0.62"], "forming": ["Ti–Cl 2.42 Å, order 0.64", "Ti–Br 2.54 Å, order 0.68"], "charge_on_the_first_reactants_atoms_e": 0.04}]}], "rates": {"°C": [100, 200, 300, 400], "log10_rate_constant_cm3_per_molecule_and_s": {"ωB97M-V": [-17.2, -16.7, -16.4, -16.2], "PW6B95-D3(BJ)": [-15.6, -15.5, -15.4, -15.3], "PBE0-D3(BJ)": [-16.6, -16.3, -16.0, -15.8], "r²SCAN-D4": [-17.8, -17.2, -16.8, -16.5], "range": [2.2, 1.7, 1.4, 1.2]}, "ωB97M-V_log10_chance_per_collision": [-7.5, -7.1, -6.8, -6.6], "ωB97M-V_limited_at_300_°C_by": "a saddle", "ωB97M-V_tunnelling_factor_at_the_highest_saddle": [1.0, 1.0, 1.0, 1.0]}, "run_times": ["search over shapes, conformers and spins, with the learned potential OrbMol-v2, 4 runs (5 atoms): 15 to 21 s each on 4 vCPUs (AMD EPYC, Intel Xeon).", "ωB97X-D3(BJ) relaxations and vibrations, and single points in four functionals, in PySCF, 4 runs (5 atoms): 186 to 581 s each on 8 vCPUs (AMD EPYC).", "search for a reaction's path, with the learned potential OrbMol-v2, 2 runs (10 atoms): 211 to 291 s each on 16 vCPUs (AMD EPYC).", "ωB97X-D3(BJ) saddle search and vibrations, and single points in four functionals, in PySCF, 2 runs (10 atoms): 5,795 to 9,823 s each on 32 vCPUs (AMD EPYC).", "ωB97X-D3(BJ) relaxation of a complex, its vibrations, and single points in four functionals, in PySCF (10 atoms): 3,788 s on 32 vCPUs (AMD EPYC).", "CCSD(T) in a triple-zeta basis, and MP2 in that and a quadruple-zeta one, in PySCF, 2 runs (5 atoms): 843 to 996 s each on 16 vCPUs (AMD EPYC, Intel Xeon).", "CCSD(T) in a triple-zeta basis, and MP2 in that and a quadruple-zeta one, in PySCF, 2 runs (5 atoms): 423 to 705 s each on 8 vCPUs (AMD EPYC)."]}